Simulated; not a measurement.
{"reaction": "MoOCl3 + CH3 → MoOCl2 + CH3Cl", "what": "Abstraction in the gas: CH3 takes Cl from Mo.", "about": "One reaction of two uncharged molecules in the gas. The first is a precursor for atomic layer or chemical vapour deposition, a fragment of one or the product of its earlier exchanges, and the other a co-reactant, etchant, by-product or radical that it may meet. Such reactions run where doses overlap, and are only analogues of those on a surface. The reaction was listed by rule, so the same pair may react faster in another way, and its molecules may never have been made. Each is taken as a monomer, though some, such as BH3 and many of Al's, dimerise. Formulas show which atoms are joined, and no multiple bonds.", "method": {"program": "PySCF 2.15.1, in Gaussian basis sets with density fitting. Elements beyond Kr have scalar-relativistic core potentials, and lighter ones no relativity.", "search": "The learned potential OrbMol-v2 searched each molecule's shapes, conformers and spins. It sought the path from random guesses with the bonds half made, and by drawing the free molecules together, and followed each saddle down on both sides. Isomers of one complex are taken to interconvert freely.", "structures": "The lowest few forms of each molecule and the lowest path's saddles were relaxed in ωB97X-D3(BJ), in def2-TZVP with def2-SVP on C and H. So were that path's intermediates, and the reactants' complex and the deepest one where the potential binds them by over 34 kJ/mol, in one whole spin. That functional also gave the harmonic vibrations (by finite differences), the dipoles, the Mayer bond orders and the Hirshfeld charges, whose free atoms are spherical, spin-restricted Hartree–Fock ones.", "energies": "Single points on those structures in def2-TZVPD, with no counterpoise correction. ωB97M-V is the main method, and each molecule has the spin that is lowest in it. Open shells are unrestricted, and so is a singlet saddle, pair's complex or molecule with a partly filled d shell, where ωB97X-D3(BJ) finds that lower. Those states were tested for stability only in that functional, from which the others start. The d⁰ molecules of Cr, Ru and Os were tested too, unless a doubt says otherwise, but are taken as open shells only where all four functionals prefer that by 8 kJ/mol or more, since exact exchange favours it. Other singlet molecules are restricted and untested. r²SCAN has no exact exchange, and usually puts barriers too low. Spin–orbit coupling is left out, but for the levels of free O, OH and halogen atoms, which are from separate first-order PBE0 runs in our DFT code.", "CCSD(T)": "On restricted Hartree–Fock orbitals with a frozen core, in def2-TZVPP, plus MP2's change on going to def2-QZVPP. It isn't extrapolated to a complete basis. Transition metals' outer s and p shells, and the d shells of Ga to Br and In to I, are correlated in these valence bases with no counterpoise correction, which overbinds their saddles and complexes (by up to 26 kJ/mol, or 39%, in a few tests in MP2).", "thermal_terms": "Ideal gases at 1 bar, of rigid rotors with unscaled harmonic vibrations, each in one conformer. The entropy of modes under about 100 cm⁻¹ is damped by Grimme's formula. All the methods share these terms.", "rates": "Transition-state theory from the free reactants over each saddle, with Eckart's tunnelling. That is in series with their meeting, as hard spheres 5 Å across, and with the products' parting, by detailed balance with such a meeting (or for a single product, with its falling apart at kT/h). They're forward rates, in the limit of high pressure, with any complex in a steady state. An error of 10 kJ/mol changes one eightfold at 300 °C. The shared entropies' error can be tenfold too, and isn't in the spread."}, "known_errors": ["Against measurements on small molecules, ωB97M-V missed three of our five marks. Its reaction enthalpies are off by 7 kJ/mol on average (8%) in 27 cases with no transition metal, which passed, and by 20 (24%) in 14 with one, which missed. Its 16 rates of abstraction are off threefold on average, which passed. Its 12 other rates are off twentyfold, and their changes between like cases by 106%, which missed. The worst are its only two of transition metals: Ti(NMe2)4 with NH3 is ten million times too slow, for no known reason, and Fe(CO)4 with H2, which changes spin, 20,000 times too fast. Its 20 activation energies are off by 7 kJ/mol (42%), which missed. In that order CCSD(T), which lacks that Ti case, is off by 6%, 16%, elevenfold, eightfold and 21%. Four more cases have no calculated rate. Nearly all the rates are of silanes and germanes, and none is of Mo, W, Ru, Rh or Ir, nor of an exchange between centres, a silylation, an addition to an oxo or a transfer of O.", "In 47 random cases with a rate, most of them small, a separate search from other random starts gave one over ten times higher in 1 (2%), by 300,000 times, and over ten times lower in 2.", "DFT refines only the potential's lowest saddle for a stage, unless that fails. "], "molecules": {"MoOCl3": {"spin": "doublet", "reacting_bonds": ["Mo–Cl 2.24 Å, order 1.09"], "charges_e": ["Mo +0.76"], "dipole_D": 0.93, "symmetry_number": 1}, "CH3": {"spin": "doublet", "dipole_D": 0.0, "symmetry_number": 6}, "MoOCl2": {"spin": "triplet", "other_spins_over_it_kJ_mol": {"singlet, as one determinant that mixes spins (⟨S²⟩ is 0.89 in ωB97M-V), so the pure spin's gap can be twice this": {"ωB97M-V": 27.1, "PW6B95-D3(BJ)": 25.4, "PBE0-D3(BJ)": 28.3, "r²SCAN-D4": 24.1}}, "charges_e": ["Mo +0.73"], "dipole_D": 0.26, "symmetry_number": 2}, "CH3Cl": {"spin": "singlet", "reacting_bonds": ["C–Cl 1.77 Å, order 0.97"], "charges_e": ["C -0.08"], "dipole_D": 1.95, "symmetry_number": 3}}, "reaction_enthalpy_at_298_K_kJ_mol": {"ωB97M-V": -42.3, "PW6B95-D3(BJ)": -27.0, "PBE0-D3(BJ)": -24.5, "r²SCAN-D4": 10.6, "CCSD(T)": -28.4, "range": "52.9 kJ/mol, 199% of their mean size", "signs": "differ"}, "of_which_zero_point_kJ_mol": 17.6, "reaction_entropy_at_298_K_J_mol_K": 0.7, "ωB97M-V_reaction_free_energy_at_1_bar_kJ_mol": {"100 °C": -42.7, "200 °C": -42.7, "300 °C": -42.4, "400 °C": -41.9}, "paths": [{"whole_spin": "triplet", "tries": 264, "path": "The lowest found. A lower one may exist.", "stages": [{"saddle_between": "the reactants' complex and the products' complex, by descents in DFT", "imaginary_mode_cm-1": "485i", "enthalpy_over_the_free_reactants_at_298_K_kJ_mol": {"ωB97M-V": 30.3, "PW6B95-D3(BJ)": 15.4, "PBE0-D3(BJ)": 14.5, "r²SCAN-D4": 13.5, "CCSD(T)": 36.3, "range": "22.8 kJ/mol, 104% of their mean size", "signs": "agree"}, "of_which_zero_point_kJ_mol": 10.3, "entropy_at_298_K_J_mol_K": -135.4, "parting": ["Mo–Cl 2.26 Å, order 0.96"], "forming": ["C–Cl 2.40 Å, order 0.28"], "other_bonds_between_the_two": ["Mo–C 3.92 Å, order 0.16"], "charge_on_the_first_reactants_atoms_e": -0.1, "spin_on_them": 1.36, "structure_Å": "Mo 0.00 0.00 0.00; Cl -1.09 0.97 1.74; Cl 1.24 -1.58 1.03; Cl -1.63 -1.02 -1.18; O 1.01 1.03 -0.78; C -3.81 -0.06 -0.92; H -3.64 0.40 0.06; H -4.40 -0.98 -0.95; H -3.82 0.58 -1.80"}], "lowest_complexes_found": [{"what": "the products' complex", "enthalpy_over_the_free_reactants_at_298_K_kJ_mol": {"ωB97M-V": -83.8, "PW6B95-D3(BJ)": -65.2, "PBE0-D3(BJ)": -64.5, "r²SCAN-D4": -28.0, "range": "55.8 kJ/mol, 92% of their mean size", "signs": "agree"}, "entropy_at_298_K_J_mol_K": -133.7, "parting": ["Mo–Cl 2.59 Å, order 0.39"], "forming": ["C–Cl 1.79 Å, order 0.90"], "charge_on_the_first_reactants_atoms_e": -0.17, "spin_on_them": 1.99}, {"what": "the reactants' complex", "enthalpy_over_the_free_reactants_at_298_K_kJ_mol": {"ωB97M-V": -37.2, "PW6B95-D3(BJ)": -40.0, "PBE0-D3(BJ)": -38.7, "r²SCAN-D4": -36.1, "range": "3.9 kJ/mol, 10% of their mean size", "signs": "agree"}, "entropy_at_298_K_J_mol_K": -144.3, "parting": ["Mo–Cl 2.27 Å, order 1.02"], "forming": ["C–Cl 3.17 Å, order 0.00"], "other_bonds_between_the_two": ["Mo–C 2.64 Å, order 0.40"], "charge_on_the_first_reactants_atoms_e": -0.15, "spin_on_them": 1.24}]}], "rates": {"°C": [100, 200, 300, 400], "log10_rate_constant_cm3_per_molecule_and_s": {"ωB97M-V": [-17.7, -16.8, -16.1, -15.6], "PW6B95-D3(BJ)": [-15.7, -15.1, -14.8, -14.5], "PBE0-D3(BJ)": [-15.5, -15.0, -14.7, -14.4], "r²SCAN-D4": [-15.4, -14.9, -14.6, -14.3], "CCSD(T)": [-18.6, -17.4, -16.7, -16.1], "range": [3.2, 2.5, 2.1, 1.8]}, "ωB97M-V_log10_chance_per_collision": [-8.5, -7.6, -7.0, -6.5], "ωB97M-V_limited_at_300_°C_by": "a saddle", "ωB97M-V_tunnelling_factor_at_the_highest_saddle": [1.2, 1.1, 1.1, 1.1]}, "run_times": ["search over shapes, conformers and spins, with the learned potential OrbMol-v2, 4 runs (4 to 5 atoms): 13 to 19 s each on 4 vCPUs (AMD EPYC).", "ωB97X-D3(BJ) relaxations and vibrations, and single points in four functionals, in PySCF, 2 runs (4 to 5 atoms): 403 to 859 s each on 16 vCPUs (AMD EPYC, Intel Xeon).", "ωB97X-D3(BJ) relaxations and vibrations, and single points in four functionals, in PySCF, 2 runs (4 to 5 atoms): 17 to 38 s each on 4 vCPUs (AMD EPYC).", "search for a reaction's path, with the learned potential OrbMol-v2, 2 runs (9 atoms): 161 to 501 s each on 16 vCPUs (AMD EPYC).", "ωB97X-D3(BJ) saddle search and vibrations, and single points in four functionals, in PySCF (9 atoms): 1,730 s on 8 vCPUs (AMD EPYC).", "ωB97X-D3(BJ) relaxation of a complex, its vibrations, and single points in four functionals, in PySCF, 2 runs (9 atoms): 677 to 881 s each on 8 vCPUs (AMD EPYC).", "CCSD(T) in a triple-zeta basis, and MP2 in that and a quadruple-zeta one, in PySCF, 2 runs (5 to 9 atoms): 1,049 to 4,819 s each on 16 vCPUs (AMD EPYC).", "CCSD(T) in a triple-zeta basis, and MP2 in that and a quadruple-zeta one, in PySCF, 2 runs (4 to 5 atoms): 11 to 18 s each on 4 vCPUs (AMD EPYC).", "CCSD(T) in a triple-zeta basis, and MP2 in that and a quadruple-zeta one, in PySCF (4 atoms): 668 s on 8 vCPUs (AMD EPYC)."]}